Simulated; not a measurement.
{"series": "The Σ9 (114)[1-10] symmetric tilt boundary in fluorite crystals", "what_changes": "the crystal", "about": "These values are gathered from the members' own records, and the series may have further members that aren't given here. A pair of members is compared in the methods that have both. The methods disagree on it if two put it in opposite orders, each by more than any stated margin, and it's otherwise too close to tell if one is within that margin. Signs are counted likewise. A percentage is null where the mean size is within the margin. Agreement between methods doesn't show that they're right.", "quantities": [{"quantity": "the boundary's energy, in J/m²", "methods_and_checks": [{"for": ["CoSi2"], "about": "DFT at 0 K in the DFT code, on the lowest form that a search with potentials found, but for any that was set aside. r²SCAN relaxed it, and PBEsol and RPBE are single points, scaled to their own bulk volumes. The boundary has the crystal's own composition. The parted faces keep the boundary's repeat, with no larger reconstruction, and may keep part of the boundary. A larger repeat or a further search may find a weaker cut. Our energies of conducting compounds' boundaries have no lab check, as we found no usable measurement."}, {"for": ["NiSi2"], "about": "DFT at 0 K in the DFT code, on the lowest form that a search with potentials found, but for any that was set aside. r²SCAN relaxed it, and PBEsol and RPBE are single points, scaled to their own bulk volumes. The boundary has the crystal's own composition. The parted faces keep the boundary's repeat, or a small multiple of it, with no larger reconstruction, and may keep part of the boundary. A larger repeat or a further search may find a weaker cut. Our energies of conducting compounds' boundaries have no lab check, as we found no usable measurement."}], "members": [{"member": "CoSi2", "note": "So one of another composition may be lower.", "r²SCAN": 1.242, "PBEsol": 1.201, "RPBE": 1.036}, {"member": "NiSi2", "note": "Few or none of the search's random starts led straight to this form, so a lower one may well exist. The grains are distorted even in their middles (an atom's neighbours lie up to 0.15 Å from their places), so the two boundaries interact. ", "r²SCAN": 0.861, "PBEsol": 0.835, "RPBE": 0.716}], "agreement": {"margin": 0.02, "all methods": {"on_each_member's_sign": {"agree": 2, "disagree": 0}, "on_each_pair's_order": {"agree": 1, "disagree": 0}}, "PBEsol against r²SCAN": {"on_each_member's_sign": {"agree": 2, "disagree": 0}, "on_each_pair's_order": {"agree": 1, "disagree": 0}, "mean_difference": -0.0335, "mean_absolute_difference_as_percent_of_the_mean_size": 3.2, "mean_absolute_difference_in_changes_between_members_as_percent_of_their_mean_size": 3.9}, "RPBE against r²SCAN": {"on_each_member's_sign": {"agree": 2, "disagree": 0}, "on_each_pair's_order": {"agree": 1, "disagree": 0}, "mean_difference": -0.175, "mean_absolute_difference_as_percent_of_the_mean_size": 16.7, "mean_absolute_difference_in_changes_between_members_as_percent_of_their_mean_size": 16.0}}}, {"quantity": "the work of separation, in J/m²", "methods_and_checks": [{"for": ["CoSi2"], "about": "DFT at 0 K in the DFT code, on the lowest form that a search with potentials found, but for any that was set aside. r²SCAN relaxed it, and PBEsol and RPBE are single points, scaled to their own bulk volumes. The boundary has the crystal's own composition. The parted faces keep the boundary's repeat, with no larger reconstruction, and may keep part of the boundary. A larger repeat or a further search may find a weaker cut. Our energies of conducting compounds' boundaries have no lab check, as we found no usable measurement."}, {"for": ["NiSi2"], "about": "DFT at 0 K in the DFT code, on the lowest form that a search with potentials found, but for any that was set aside. r²SCAN relaxed it, and PBEsol and RPBE are single points, scaled to their own bulk volumes. The boundary has the crystal's own composition. The parted faces keep the boundary's repeat, or a small multiple of it, with no larger reconstruction, and may keep part of the boundary. A larger repeat or a further search may find a weaker cut. Our energies of conducting compounds' boundaries have no lab check, as we found no usable measurement."}], "members": [{"member": "CoSi2", "note": "So one of another composition may be lower.", "r²SCAN": 3.3, "PBEsol": 3.52, "RPBE": 2.67}, {"member": "NiSi2", "note": "Few or none of the search's random starts led straight to this form, so a lower one may well exist. The grains are distorted even in their middles (an atom's neighbours lie up to 0.15 Å from their places), so the two boundaries interact. ", "r²SCAN": 2.33, "PBEsol": 2.58, "RPBE": 1.77}], "agreement": {"margin": 0.04, "all methods": {"on_each_member's_sign": {"agree": 2, "disagree": 0}, "on_each_pair's_order": {"agree": 1, "disagree": 0}}, "PBEsol against r²SCAN": {"on_each_member's_sign": {"agree": 2, "disagree": 0}, "on_each_pair's_order": {"agree": 1, "disagree": 0}, "mean_difference": 0.235, "mean_absolute_difference_as_percent_of_the_mean_size": 8.3, "mean_absolute_difference_in_changes_between_members_as_percent_of_their_mean_size": 3.1}, "RPBE against r²SCAN": {"on_each_member's_sign": {"agree": 2, "disagree": 0}, "on_each_pair's_order": {"agree": 1, "disagree": 0}, "mean_difference": -0.595, "mean_absolute_difference_as_percent_of_the_mean_size": 21.1, "mean_absolute_difference_in_changes_between_members_as_percent_of_their_mean_size": 7.2}}}, {"quantity": "the excess volume, in Å³/Å²", "methods_and_checks": [{"for": ["CoSi2"], "about": "DFT at 0 K in the DFT code, on the lowest form that a search with potentials found, but for any that was set aside. r²SCAN relaxed it, and PBEsol and RPBE are single points, scaled to their own bulk volumes. The boundary has the crystal's own composition. The parted faces keep the boundary's repeat, with no larger reconstruction, and may keep part of the boundary. A larger repeat or a further search may find a weaker cut. Our energies of conducting compounds' boundaries have no lab check, as we found no usable measurement."}, {"for": ["NiSi2"], "about": "DFT at 0 K in the DFT code, on the lowest form that a search with potentials found, but for any that was set aside. r²SCAN relaxed it, and PBEsol and RPBE are single points, scaled to their own bulk volumes. The boundary has the crystal's own composition. The parted faces keep the boundary's repeat, or a small multiple of it, with no larger reconstruction, and may keep part of the boundary. A larger repeat or a further search may find a weaker cut. Our energies of conducting compounds' boundaries have no lab check, as we found no usable measurement."}], "members": [{"member": "CoSi2", "note": "So one of another composition may be lower.", "r²SCAN": 0.3}, {"member": "NiSi2", "note": "Few or none of the search's random starts led straight to this form, so a lower one may well exist. The grains are distorted even in their middles (an atom's neighbours lie up to 0.15 Å from their places), so the two boundaries interact. ", "r²SCAN": 0.18}]}]}